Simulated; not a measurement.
{"series": "Wet etching by F⁻, with 4 further water molecules: Si–H, with H or SiH₃ on the centre", "what_changes": "the number of SiH₃ groups on the centre", "about": "These values are gathered from the members' own records, and the series may have further members that aren't given here. A pair of members is compared in the methods that have both. The methods disagree on it if two put it in opposite orders, each by more than any stated margin, and it's otherwise too close to tell if one is within that margin. Signs are counted likewise. A percentage is null where the mean size is within the margin. Agreement between methods doesn't show that they're right.", "quantities": [{"quantity": "the free-energy barrier at 25 °C, in kJ/mol, as the largest rise from the separate reactants, their complex or an intermediate", "methods_and_checks": ["Each cluster is a free molecule, whose name gives the bond that breaks after a dash, or as atoms 1 and 2 of its SMILES, and one step's rate isn't a film's etch rate. The functionals' values are def2-TZVPD single points by PySCF 2.15.1, in SMD water unless another continuum is named, on B3LYP-D4's structures, which a learned potential proposed, and with B3LYP-D4's vibrations. Any CCSD(T) is Psi4 1.11's DLPNO, with MP2's correction to the basis limit and ωB97M-V's solvation. The separate reactants are the cluster alone, and the etchant with its waters, each at 1 mol/L but for water, which is pure. Every method's barrier is along the path whose top is the lowest found by ωB97M-V, though it may start from a minimum beside that path, and every method's highest free energy is on that same path, which needn't be the lowest by the other methods. These calculations missed their check against measurements. ωB97M-V's barriers are 13 kJ/mol (17%) off on average for molecules in water, and order 49 of 53 clearly different pairs rightly, but its differences are about as far off as the measured ones are large. Against films' etch rates it's 27 kJ/mol (30%) off for Si, Ge and their compounds, and 44 (54%) too low for metals' oxides. It orders only 24 of 35 clear pairs of films rightly, and wrongly makes nitride faster than silica in dilute HF, and Ge slower than Si in H₂O₂."], "members": [{"member": "SiH(SiH₃)₂–H", "note": "Associative.", "ωB97M-V": 129.4, "PBE0-D3(BJ)": 121.1, "r²SCAN-D4": 111.1, "LC-ωPBE-D3(BJ)": 134.5, "CCSD(T)": 141.8, "ωB97M-V in C-PCM": 122.8}, {"member": "Si(SiH₃)₃–H", "note": "Associative.", "ωB97M-V": 138.8, "PBE0-D3(BJ)": 137.7, "r²SCAN-D4": 129.3, "LC-ωPBE-D3(BJ)": 144.0, "CCSD(T)": 150.0, "ωB97M-V in C-PCM": 141.7}], "agreement": {"margin": 4.0, "all methods": {"on_each_member's_sign": {"agree": 2, "disagree": 0}, "on_each_pair's_order": {"agree": 1, "disagree": 0}}, "PBE0-D3(BJ) against ωB97M-V": {"on_each_member's_sign": {"agree": 2, "disagree": 0}, "on_each_pair's_order": {"agree": 1, "disagree": 0}, "mean_difference": -4.7, "mean_absolute_difference_as_percent_of_the_mean_size": 3.5, "mean_absolute_difference_in_changes_between_members_as_percent_of_their_mean_size": 76.6}, "r²SCAN-D4 against ωB97M-V": {"on_each_member's_sign": {"agree": 2, "disagree": 0}, "on_each_pair's_order": {"agree": 1, "disagree": 0}, "mean_difference": -13.9, "mean_absolute_difference_as_percent_of_the_mean_size": 10.4, "mean_absolute_difference_in_changes_between_members_as_percent_of_their_mean_size": 93.6}, "LC-ωPBE-D3(BJ) against ωB97M-V": {"on_each_member's_sign": {"agree": 2, "disagree": 0}, "on_each_pair's_order": {"agree": 1, "disagree": 0}, "mean_difference": 5.15, "mean_absolute_difference_as_percent_of_the_mean_size": 3.8, "mean_absolute_difference_in_changes_between_members_as_percent_of_their_mean_size": 1.1}, "CCSD(T) against ωB97M-V": {"on_each_member's_sign": {"agree": 2, "disagree": 0}, "on_each_pair's_order": {"agree": 1, "disagree": 0}, "mean_difference": 11.8, "mean_absolute_difference_as_percent_of_the_mean_size": 8.8, "mean_absolute_difference_in_changes_between_members_as_percent_of_their_mean_size": 12.8}, "ωB97M-V in C-PCM against ωB97M-V": {"on_each_member's_sign": {"agree": 2, "disagree": 0}, "on_each_pair's_order": {"agree": 1, "disagree": 0}, "mean_difference": -1.85, "mean_absolute_difference_as_percent_of_the_mean_size": 3.5, "mean_absolute_difference_in_changes_between_members_as_percent_of_their_mean_size": 101.1}}}, {"quantity": "the path's highest free energy above the separate reactants at 25 °C, in kJ/mol", "methods_and_checks": ["Each cluster is a free molecule, whose name gives the bond that breaks after a dash, or as atoms 1 and 2 of its SMILES, and one step's rate isn't a film's etch rate. The functionals' values are def2-TZVPD single points by PySCF 2.15.1, in SMD water unless another continuum is named, on B3LYP-D4's structures, which a learned potential proposed, and with B3LYP-D4's vibrations. Any CCSD(T) is Psi4 1.11's DLPNO, with MP2's correction to the basis limit and ωB97M-V's solvation. The separate reactants are the cluster alone, and the etchant with its waters, each at 1 mol/L but for water, which is pure. Every method's barrier is along the path whose top is the lowest found by ωB97M-V, though it may start from a minimum beside that path, and every method's highest free energy is on that same path, which needn't be the lowest by the other methods. These calculations missed their check against measurements. ωB97M-V's barriers are 13 kJ/mol (17%) off on average for molecules in water, and order 49 of 53 clearly different pairs rightly, but its differences are about as far off as the measured ones are large. Against films' etch rates it's 27 kJ/mol (30%) off for Si, Ge and their compounds, and 44 (54%) too low for metals' oxides. It orders only 24 of 35 clear pairs of films rightly, and wrongly makes nitride faster than silica in dilute HF, and Ge slower than Si in H₂O₂."], "members": [{"member": "SiH(SiH₃)₂–H", "ωB97M-V": 129.4, "PBE0-D3(BJ)": 121.1, "r²SCAN-D4": 111.1, "LC-ωPBE-D3(BJ)": 134.5, "CCSD(T)": 141.8, "ωB97M-V in C-PCM": 122.8}, {"member": "Si(SiH₃)₃–H", "ωB97M-V": 138.8, "PBE0-D3(BJ)": 137.7, "r²SCAN-D4": 129.3, "LC-ωPBE-D3(BJ)": 144.0, "CCSD(T)": 150.0, "ωB97M-V in C-PCM": 141.7}], "agreement": {"margin": 4.0, "all methods": {"on_each_member's_sign": {"agree": 2, "disagree": 0}, "on_each_pair's_order": {"agree": 1, "disagree": 0}}, "PBE0-D3(BJ) against ωB97M-V": {"on_each_member's_sign": {"agree": 2, "disagree": 0}, "on_each_pair's_order": {"agree": 1, "disagree": 0}, "mean_difference": -4.7, "mean_absolute_difference_as_percent_of_the_mean_size": 3.5, "mean_absolute_difference_in_changes_between_members_as_percent_of_their_mean_size": 76.6}, "r²SCAN-D4 against ωB97M-V": {"on_each_member's_sign": {"agree": 2, "disagree": 0}, "on_each_pair's_order": {"agree": 1, "disagree": 0}, "mean_difference": -13.9, "mean_absolute_difference_as_percent_of_the_mean_size": 10.4, "mean_absolute_difference_in_changes_between_members_as_percent_of_their_mean_size": 93.6}, "LC-ωPBE-D3(BJ) against ωB97M-V": {"on_each_member's_sign": {"agree": 2, "disagree": 0}, "on_each_pair's_order": {"agree": 1, "disagree": 0}, "mean_difference": 5.15, "mean_absolute_difference_as_percent_of_the_mean_size": 3.8, "mean_absolute_difference_in_changes_between_members_as_percent_of_their_mean_size": 1.1}, "CCSD(T) against ωB97M-V": {"on_each_member's_sign": {"agree": 2, "disagree": 0}, "on_each_pair's_order": {"agree": 1, "disagree": 0}, "mean_difference": 11.8, "mean_absolute_difference_as_percent_of_the_mean_size": 8.8, "mean_absolute_difference_in_changes_between_members_as_percent_of_their_mean_size": 12.8}, "ωB97M-V in C-PCM against ωB97M-V": {"on_each_member's_sign": {"agree": 2, "disagree": 0}, "on_each_pair's_order": {"agree": 1, "disagree": 0}, "mean_difference": -1.85, "mean_absolute_difference_as_percent_of_the_mean_size": 3.5, "mean_absolute_difference_in_changes_between_members_as_percent_of_their_mean_size": 101.1}}}]}